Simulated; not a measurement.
{"material": "Pm-3m KZnF₃(100) on I4/mmm Bi₂O₂Se(103)", "family": "junctions of semiconductors and insulators", "design": {"substrate": "Bi2O2Se", "film": "KZnF3", "fit": 1}, "method": "One abrupt interface between two stoichiometric slabs in vacuum, at 0 K, with the film strained to the substrate. Indices are on the axes of each space group's standard setting. Each crystal was relaxed beforehand in r²SCAN+rVV10 in VASP. The learned potential PET-MAD ranked its faces and endings, and with D3 chose the arrangement, and but for magnetic metals and some other magnets set the film's thinning and inner displacements and each slab's far face, which DFT holds as they are. r²SCAN+rVV10 in our DFT code (PAW, 480 eV, dipole correction) relaxed up to 6 Å on each side of the interface, and the same atoms of each slab alone, for up to three pairs of endings. The values are those of the pair with the highest work of separation less the cost of its two cuts, which is the potential's less what the bare slabs gain in DFT. Band edges are those of the unstrained bulk crystals in HSE06, plus any spin–orbit shift, lined up by the atoms' potentials in each slab's middle, and followed to the interface along any field there. The spin–orbit shifts of Bi₂O₂Se are HSE06's own, on that build. They're how far the whole zone's edges move, against the mean potential, when the coupling is turned on. The spin–orbit shifts of KZnF₃ are from r²SCAN in VASP.", "check_against_measurements": {"summary": "The valence offsets were compared with published measurements on 103 pairs, whatever face was measured, and the conduction offsets on 40, many of them derived from measured gaps. They were 0.91 and 0.93 eV off (root mean square). Half of the valence offsets were within 0.38 eV, but 19 missed by over 1 eV, and the worst by 3.9 eV. Sorted afterwards, those with a face that is said to be made neutral by a partly filled plane, or with a warning of a field, did no better than predicting no change, and those with a gap of over 6 eV were about 1.2 eV off. The work and the dipole are unchecked. About a fifth of the library was added after this comparison: most of its magnets, ordered alloys and semimetals, every crystal of over 24 atoms, and those with Pr, Nd or a noble gas.", "properties": {"valence offset": {"bar": "missed, with a mean error in a change of 0.92 eV, against a bar of 0.35 and 1.76 for predicting no change", "least_change_taken_as_resolved": "0.95 eV"}, "conduction offset": {"bar": "missed, with a mean error in a change of 0.70 eV, against a bar of 0.35 and 1.42 for predicting no change", "least_change_taken_as_resolved": "0.95 eV"}}}, "known_limit": "Our DFT code often warns that a k-mesh, which is shifted off Γ, lacks the crystal's symmetry. For 107 bulk crystals with that warning, the HSE06 gaps were within 0.1 eV of VASP's. Its effect on the slabs is untested.", "warnings": ["Nothing tests how far the two crystals would react in time, or whether this interface could be grown. Other faces, endings or oxygen contents can give very different values."], "caution": "Some of these results are doubtful; see the notes after them.", "substrate": {"formula": "Bi2O2Se", "space_group": "I4/mmm", "lattice_lengths_A": [3.884, 3.884, 12.224], "face": "(103)", "cells_in_the_ending": 1, "outer_planes_before_relaxing": "O, BiSe at 0.6 Å, Bi at 0.9 Å, O at 1.4 Å", "on_the_relaxed_bare_face": "each element's outermost atom lies at a depth of 0.0 Å for O, 0.6 Å for Bi and 0.8 Å for Se", "hse06_gap_eV": 0.86, "r2scan_rvv10_gap_without_spin_orbit_coupling_eV": 0.85, "spin_orbit_coupling_included": true, "bare_ionisation_energy_eV": 5.48, "bare_electron_affinity_eV": 4.62}, "film": {"formula": "KZnF3", "space_group": "Pm-3m", "lattice_lengths_A": [4.034, 4.034, 4.034], "face": "(100)", "cells_in_the_ending": 1, "outer_planes_before_relaxing": "ZnF₂, KF at 2.0 Å", "on_the_relaxed_bare_face": "each element's outermost atom lies at a depth of 0.0 Å for F, 0.2 Å for Zn and 2.1 Å for K", "note": "The lattice lengths are the unstrained crystal's, and the bare levels the strained film's.", "hse06_gap_eV": 6.38, "r2scan_rvv10_gap_without_spin_orbit_coupling_eV": 4.61, "spin_orbit_coupling_included": true, "bare_ionisation_energy_eV": 8.57, "bare_electron_affinity_eV": 2.19}, "fit": "4 cells of KZnF₃(100) on 2 of Bi₂O₂Se(103), with [010] along [010], in 65.6 Å² and 180 atoms; the film is strained by +4.7% and −3.7% in the plane and +0.1% along its normal", "values": {"valence_offset_eV": -2.07, "conduction_offset_eV": 3.46, "work_of_separation_J_per_m2": 0.95, "shortest_distance_across_A": 2.02, "interface_dipole_eV": 1.03, "alignment": "straddling (type I), with the lower conduction edge in Bi₂O₂Se and the higher valence edge in Bi₂O₂Se"}, "standard_errors": {}, "definitions": {"valence_offset_eV": "The film's valence edge less the substrate's.", "conduction_offset_eV": "The film's conduction edge less the substrate's.", "work_of_separation_J_per_m2": "The energy to part the interface into two relaxed slabs, with the film still strained.", "shortest_distance_across_A": "The shortest distance between an atom of the substrate and one of the film.", "interface_dipole_eV": "How far joining raises the film's levels against the substrate's, from where a common vacuum level puts them."}, "search": ["the learned potential PET-MAD, with D3's dispersion, relaxed 32 placings of 2 pairs of endings, and has a work of separation of 0.92 J/m² for this one", "Bi₂O₂Se ends, before relaxing and in one cell of its face, in O, BiSe at 0.6 Å, Bi at 0.9 Å, O at 1.4 Å", "KZnF₃ ends, before relaxing and in one cell of its face, in ZnF₂, KF at 2.0 Å"], "other_endings": ["in the same DFT with KZnF₃ ending in KF, ZnF₂ at 2.0 Å, which ranks 0.43 J/m² behind: valence offset −2.66 eV, conduction offset +2.86 eV, dipole −1.10 eV and work of separation 0.52 J/m², with a bare ionisation energy of 7.04 eV for KZnF₃ and K–O nearest across (its joined cell's furthest atom, of Bi, moved 0.44 Å)"], "bonding": "shortest distance across 2.02 Å (Zn–O, the film's atom first); contacts within 1.17 times their covalent radii and 0.7 Å of both atoms' shortest: Zn–O 3.0 per nm² at 2.02 Å, Zn–Se 3.0 per nm² at 2.71 Å", "structure": {"cell_A": [[3.884, 0.0, 0.0], [0.0, 16.889, 0.0], [0.0, 0.0, 56.0]], "symbols": "O Bi Se Bi O O Bi Se Bi O O Bi Se Bi O O Bi Se Bi O O Bi Se Bi O O Bi Se Bi O O Bi Se Bi O O Bi Se Bi O O Bi Se Bi O O Bi Se Bi O O Bi Se Bi O O Bi Se Bi O O Bi Se Bi O O Bi Se Bi O O Bi Se Bi O O Bi Se Bi O K F Zn F F K F Zn F F K F Zn F F K F Zn F F K F Zn F F K F Zn F F K F Zn F F K F Zn F F K F Zn F F K F Zn F F K F Zn F F K F Zn F F K F Zn F F K F Zn F F K F Zn F F K F Zn F F K F Zn F F K F Zn F F K F Zn F F K F Zn F F", "substrate_atoms": 80, "positions_from_the_learned_potential_A": [[1.91, 6.69, 7.52], [1.92, 4.45, 8.05], [3.87, 1.99, 8.31], [3.8, 7.52, 8.35], [3.86, 5.38, 8.85], [1.93, 4.14, 10.24], [1.94, 1.85, 10.64], [1.97, 7.63, 10.87], [3.87, 4.98, 11.19], [3.88, 2.8, 11.66], [1.94, 1.41, 13.03], [3.88, 7.6, 13.56], [1.94, 4.96, 13.73], [3.88, 2.32, 13.9], [3.88, 0.07, 14.43], [3.88, 7.17, 15.84], [3.88, 4.92, 16.37], [1.94, 2.28, 16.54], [1.94, 8.08, 16.71], [1.94, 5.83, 17.24], [3.88, 4.49, 18.65], [3.88, 2.24, 19.18], [3.88, 8.04, 19.35], [1.94, 5.4, 19.52], [1.94, 3.15, 20.05], [3.88, 1.81, 21.46], [1.94, 8.0, 22.0], [3.88, 5.36, 22.16], [1.94, 2.72, 22.33], [1.94, 0.47, 22.87], [1.96, 7.55, 24.25], [2.03, 5.33, 24.76], [0.0, 2.67, 25.05], [1.85, 0.01, 25.2], [0.07, 6.21, 25.61], [2.07, 4.89, 27.03], [2.36, 2.74, 27.56], [0.13, 16.75, 27.68], [0.16, 5.89, 27.92], [0.31, 3.58, 28.43], [3.86, 15.13, 7.52], [3.86, 12.89, 8.05], [1.93, 10.44, 8.31], [1.86, 15.97, 8.35], [1.92, 13.82, 8.85], [3.88, 12.58, 10.24], [3.88, 10.29, 10.64], [0.03, 16.08, 10.87], [1.93, 13.43, 11.19], [1.93, 11.24, 11.66], [3.88, 9.85, 13.03], [1.94, 16.04, 13.56], [3.88, 13.4, 13.73], [1.94, 10.76, 13.9], [1.94, 8.51, 14.43], [1.94, 15.61, 15.84], [1.94, 13.36, 16.37], [3.88, 10.72, 16.54], [3.88, 16.53, 16.71], [3.88, 14.27, 17.24], [1.94, 12.93, 18.65], [1.94, 10.68, 19.18], [1.94, 16.49, 19.35], [3.88, 13.85, 19.52], [3.88, 11.59, 20.05], [1.94, 10.25, 21.46], [3.88, 16.44, 22.0], [1.94, 13.81, 22.16], [3.88, 11.17, 22.33], [3.88, 8.91, 22.87], [3.86, 16.0, 24.25], [3.8, 13.78, 24.76], [1.94, 11.11, 25.05], [0.1, 8.45, 25.2], [1.87, 14.65, 25.61], [3.76, 13.34, 27.03], [3.48, 11.19, 27.56], [1.82, 8.31, 27.68], [1.79, 14.33, 27.92], [1.63, 12.03, 28.42], [2.92, 5.79, 48.31], [0.97, 3.68, 48.48], [0.98, 3.68, 46.49], [2.92, 3.68, 46.44], [0.98, 5.79, 46.45], [2.92, 5.79, 44.43], [0.98, 3.68, 44.46], [0.98, 3.68, 42.45], [2.92, 3.68, 42.45], [0.98, 5.79, 42.45], [2.92, 5.79, 40.43], [0.98, 3.68, 40.43], [0.98, 3.68, 38.41], [2.92, 3.68, 38.41], [0.98, 5.79, 38.41], [2.92, 5.79, 36.39], [0.98, 3.68, 36.39], [0.92, 3.7, 34.39], [2.86, 3.67, 34.4], [0.97, 5.8, 34.4], [2.91, 5.82, 32.35], [0.79, 3.78, 32.39], [0.68, 3.57, 30.41], [2.61, 3.62, 30.49], [1.08, 5.81, 30.15], [2.92, 1.57, 48.31], [0.97, 16.35, 48.48], [0.98, 16.35, 46.49], [2.92, 16.34, 46.44], [0.98, 1.57, 46.45], [2.92, 1.57, 44.43], [0.98, 16.35, 44.46], [0.98, 16.35, 42.45], [2.92, 16.35, 42.45], [0.98, 1.57, 42.45], [2.92, 1.57, 40.43], [0.98, 16.35, 40.43], [0.98, 16.35, 38.41], [2.92, 16.35, 38.41], [0.98, 1.57, 38.41], [2.92, 1.57, 36.39], [0.98, 16.35, 36.39], [0.92, 16.34, 34.37], [2.87, 16.36, 34.38], [0.91, 1.57, 34.38], [2.76, 1.54, 32.43], [0.82, 16.29, 32.35], [0.71, 16.47, 30.3], [2.66, 16.24, 30.41], [0.77, 1.55, 30.55], [2.92, 14.24, 48.31], [0.97, 12.13, 48.48], [0.98, 12.13, 46.49], [2.92, 12.12, 46.44], [0.98, 14.24, 46.45], [2.92, 14.23, 44.43], [0.98, 12.13, 44.46], [0.98, 12.13, 42.45], [2.92, 12.13, 42.45], [0.98, 14.24, 42.45], [2.92, 14.24, 40.43], [0.98, 12.13, 40.43], [0.98, 12.13, 38.41], [2.92, 12.13, 38.41], [0.98, 14.24, 38.41], [2.92, 14.24, 36.39], [0.98, 12.13, 36.39], [1.04, 12.14, 34.39], [2.98, 12.11, 34.39], [0.98, 14.25, 34.4], [2.93, 14.26, 32.35], [1.16, 12.22, 32.39], [1.27, 12.01, 30.41], [3.22, 12.07, 30.49], [0.86, 14.26, 30.15], [2.92, 10.01, 48.31], [0.97, 7.9, 48.48], [0.98, 7.9, 46.49], [2.92, 7.9, 46.44], [0.98, 10.01, 46.45], [2.92, 10.01, 44.43], [0.98, 7.9, 44.46], [0.98, 7.91, 42.45], [2.92, 7.91, 42.45], [0.98, 10.02, 42.45], [2.92, 10.02, 40.43], [0.98, 7.91, 40.43], [0.98, 7.91, 38.41], [2.92, 7.91, 38.41], [0.98, 10.02, 38.41], [2.92, 10.02, 36.39], [0.98, 7.91, 36.39], [1.03, 7.9, 34.37], [2.97, 7.91, 34.38], [1.04, 10.02, 34.38], [3.08, 9.98, 32.43], [1.13, 7.85, 32.35], [1.23, 8.03, 30.3], [3.17, 7.8, 30.42], [1.17, 10.0, 30.56]], "relaxed_positions_A": [[1.91, 6.69, 7.52], [1.92, 4.45, 8.05], [3.87, 1.99, 8.31], [3.8, 7.52, 8.35], [3.86, 5.38, 8.85], [1.93, 4.14, 10.24], [1.94, 1.85, 10.64], [1.97, 7.63, 10.87], [3.87, 4.98, 11.19], [3.88, 2.8, 11.66], [1.94, 1.41, 13.03], [3.88, 7.6, 13.56], [1.94, 4.96, 13.73], [3.88, 2.32, 13.9], [3.88, 0.07, 14.43], [3.88, 7.17, 15.84], [3.88, 4.92, 16.37], [1.94, 2.28, 16.54], [1.94, 8.08, 16.71], [1.94, 5.83, 17.24], [3.88, 4.49, 18.65], [3.88, 2.24, 19.18], [3.88, 8.04, 19.35], [1.94, 5.4, 19.52], [1.94, 3.15, 20.05], [3.88, 1.81, 21.46], [1.94, 8.0, 22.0], [3.88, 5.36, 22.16], [1.94, 2.72, 22.33], [1.94, 0.47, 22.87], [1.97, 7.55, 24.25], [2.03, 5.34, 24.78], [-0.0, 2.66, 25.07], [1.85, 0.0, 25.19], [0.07, 6.21, 25.62], [2.06, 4.89, 27.04], [2.34, 2.76, 27.58], [0.11, 16.72, 27.68], [0.16, 5.9, 27.94], [0.3, 3.57, 28.44], [3.86, 15.13, 7.52], [3.86, 12.89, 8.05], [1.93, 10.44, 8.31], [1.86, 15.97, 8.35], [1.92, 13.82, 8.85], [3.88, 12.58, 10.24], [3.88, 10.29, 10.64], [0.03, 16.08, 10.87], [1.93, 13.43, 11.19], [1.93, 11.24, 11.66], [3.88, 9.85, 13.03], [1.94, 16.04, 13.56], [3.88, 13.4, 13.73], [1.94, 10.76, 13.9], [1.94, 8.51, 14.43], [1.94, 15.61, 15.84], [1.94, 13.36, 16.37], [3.88, 10.72, 16.54], [3.88, 16.53, 16.71], [3.88, 14.27, 17.24], [1.94, 12.93, 18.65], [1.94, 10.68, 19.18], [1.94, 16.49, 19.35], [3.88, 13.85, 19.52], [3.88, 11.59, 20.05], [1.94, 10.25, 21.46], [3.88, 16.44, 22.0], [1.94, 13.81, 22.16], [3.88, 11.17, 22.33], [3.88, 8.91, 22.87], [3.86, 16.0, 24.25], [3.8, 13.78, 24.78], [1.94, 11.11, 25.07], [0.1, 8.45, 25.19], [1.88, 14.65, 25.62], [3.77, 13.33, 27.04], [3.49, 11.2, 27.58], [1.84, 8.28, 27.68], [1.79, 14.35, 27.94], [1.65, 12.01, 28.44], [2.92, 5.8, 48.31], [0.97, 3.69, 48.48], [0.97, 3.69, 46.5], [2.92, 3.68, 46.44], [0.97, 5.8, 46.45], [2.92, 5.79, 44.43], [0.97, 3.69, 44.47], [0.98, 3.69, 42.45], [2.92, 3.69, 42.45], [0.98, 5.8, 42.45], [2.92, 5.8, 40.43], [0.98, 3.69, 40.43], [0.98, 3.69, 38.41], [2.92, 3.69, 38.41], [0.98, 5.8, 38.41], [2.92, 5.8, 36.39], [0.98, 3.69, 36.39], [0.92, 3.7, 34.39], [2.86, 3.67, 34.4], [0.97, 5.8, 34.4], [2.9, 5.82, 32.35], [0.78, 3.78, 32.39], [0.68, 3.57, 30.42], [2.61, 3.64, 30.51], [1.08, 5.82, 30.16], [2.92, 1.57, 48.31], [0.97, 16.35, 48.48], [0.97, 16.35, 46.5], [2.92, 16.35, 46.44], [0.97, 1.57, 46.45], [2.92, 1.57, 44.43], [0.97, 16.35, 44.47], [0.98, 16.35, 42.45], [2.92, 16.35, 42.45], [0.98, 1.58, 42.45], [2.92, 1.58, 40.43], [0.98, 16.35, 40.43], [0.98, 16.35, 38.41], [2.92, 16.35, 38.41], [0.98, 1.58, 38.41], [2.92, 1.58, 36.39], [0.98, 16.35, 36.39], [0.92, 16.34, 34.37], [2.86, 16.36, 34.39], [0.91, 1.57, 34.38], [2.76, 1.54, 32.44], [0.82, 16.3, 32.36], [0.72, 16.48, 30.31], [2.66, 16.24, 30.43], [0.79, 1.55, 30.56], [2.92, 14.24, 48.31], [0.97, 12.13, 48.48], [0.97, 12.13, 46.5], [2.92, 12.13, 46.44], [0.97, 14.24, 46.45], [2.92, 14.24, 44.43], [0.97, 12.13, 44.47], [0.98, 12.13, 42.45], [2.92, 12.13, 42.45], [0.98, 14.24, 42.45], [2.92, 14.24, 40.43], [0.98, 12.13, 40.43], [0.98, 12.13, 38.41], [2.92, 12.13, 38.41], [0.98, 14.24, 38.41], [2.92, 14.24, 36.39], [0.98, 12.13, 36.39], [1.04, 12.14, 34.39], [2.98, 12.11, 34.4], [0.98, 14.25, 34.4], [2.93, 14.26, 32.35], [1.17, 12.22, 32.39], [1.27, 12.01, 30.42], [3.22, 12.08, 30.51], [0.86, 14.26, 30.16], [2.92, 10.02, 48.31], [0.97, 7.91, 48.48], [0.97, 7.91, 46.5], [2.92, 7.9, 46.44], [0.97, 10.02, 46.45], [2.92, 10.02, 44.43], [0.97, 7.91, 44.47], [0.98, 7.91, 42.45], [2.92, 7.91, 42.45], [0.98, 10.02, 42.45], [2.92, 10.02, 40.43], [0.98, 7.91, 40.43], [0.98, 7.91, 38.41], [2.92, 7.91, 38.41], [0.98, 10.02, 38.41], [2.92, 10.02, 36.39], [0.98, 7.91, 36.39], [1.03, 7.9, 34.37], [2.97, 7.92, 34.38], [1.04, 10.02, 34.38], [3.07, 9.99, 32.44], [1.13, 7.85, 32.36], [1.23, 8.03, 30.31], [3.17, 7.8, 30.43], [1.16, 10.0, 30.56]], "largest_force_eV_per_A": 0.017}, "notes_on_the_results": {"warnings": ["The comparison with measurements had no search of the whole zone, and took every spin–orbit shift from r²SCAN, so it doesn't test how the edges of Bi₂O₂Se are found here."]}, "run_times": ["structure search with the learned potential PET-MAD and D3 (180 atoms): 420 s on 16 vCPUs (AMD EPYC).", "r²SCAN+rVV10 potentials and edges of a bulk crystal in our DFT code, 2 runs (5 atoms): 5 to 6 s each on 16 vCPUs (AMD EPYC).", "HSE06 band edges of a bulk crystal in our DFT code, 2 runs (5 atoms): 6 to 7 s each on 16 vCPUs (AMD EPYC).", "r²SCAN+rVV10 relaxation of a slab in our DFT code, 5 runs (80 to 180 atoms): 80 to 852 s each on 16 vCPUs (AMD EPYC).", "r²SCAN+rVV10 single point of a slab in our DFT code, 5 runs (80 to 180 atoms): 87 to 456 s each on 16 vCPUs (AMD EPYC).", "HSE06 band edges of Bi₂O₂Se, at listed points and over the zone, in our DFT code (5 atoms): 14 s on 16 vCPUs (AMD EPYC).", "HSE06 band edges of Bi₂O₂Se over the zone, without and with spin–orbit coupling, each started from r²SCAN, in our DFT code (5 atoms): 34 s on 16 vCPUs (Intel Xeon).", "HSE06 band edges of KZnF₃, at listed points and over the zone, in our DFT code (5 atoms): 7 s on 16 vCPUs (AMD EPYC)."]}